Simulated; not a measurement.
{"reaction": "Si(CH3)3(N(CH3)2) + Si(OH)(OSiH3)3 → Si(CH3)3(OSi(OSiH3)3) + HN(CH3)2", "site": "Si(OH)(OSiH3)3 stands for a lone silanol. The surface is silica.", "what": "Exchange. It breaks Si–N and H–O, and makes Si–O and H–N.", "about": "In area-selective deposition, unwanted growth often starts at a few sites or flaws of the surface that should stay bare. This is one first reaction at such a site, of a precursor, a fragment of one, an inhibitor, a co-reactant or a by-product. The second reactant is a small molecule that stands for one site of a surface, and its other groups only cap the bonds that would go on into the solid. It's free in the gas, so it lacks the solid's stiffness, crowding and neighbouring sites, and a cap that bends round and binds can set a value or a trend. Each molecule is taken as a monomer, though some dimerise, as many of Al's do. The entropies and rates are those of two free molecules, so they don't give a chance of sticking to a surface. The reaction was listed by rule, so the same pair may react faster in another way, and its molecules may never have been made. A complex may be held by a cap, and needn't be the lowest. Formulas show which atoms were joined at the start, and no multiple bonds.", "method": {"program": "PySCF 2.15.1, in Gaussian basis sets with density fitting. Elements beyond Kr have scalar-relativistic core potentials, and lighter ones no relativity.", "search": "The learned potential OrbMol-v2 searched each molecule's shapes, conformers and spins. It sought the path from random guesses with the bonds half made, and by drawing the free molecules together, and followed each saddle down on both sides. Isomers of one complex are taken to interconvert freely.", "structures": "The lowest few forms of each molecule and the lowest path's saddles were relaxed in ωB97X-D3(BJ), in def2-TZVP with def2-SVP on C and H. So were that path's intermediates, and the reactants' complex and the deepest one where the potential binds them by over 34 kJ/mol, in one whole spin. That functional also gave the harmonic vibrations (by finite differences), the dipoles, the Mayer bond orders and the Hirshfeld charges, whose free atoms are spherical, spin-restricted Hartree–Fock ones.", "energies": "Single points on those structures in def2-TZVPD, with no counterpoise correction. ωB97M-V is the main method, and each molecule has the spin that is lowest in it. Open shells are unrestricted, and so is a singlet saddle, pair's complex or molecule with a partly filled d shell, where ωB97X-D3(BJ) finds that lower. Those states were tested for stability only in that functional, from which the others start. The d⁰ molecules of Cr, Ru and Os were tested too, unless a doubt says otherwise, but are taken as open shells only where all four functionals prefer that by 8 kJ/mol or more, since exact exchange favours it. Other singlet molecules are restricted and untested. r²SCAN has no exact exchange, and usually puts barriers too low. Spin–orbit coupling is left out, but for the levels of free O, OH and halogen atoms, which are from separate first-order PBE0 runs in our DFT code.", "thermal_terms": "Ideal gases at 1 bar, of rigid rotors with unscaled harmonic vibrations, each in one conformer. The entropy of modes under about 100 cm⁻¹ is damped by Grimme's formula. All the methods share these terms.", "rates": "Transition-state theory from the free reactants over each saddle, with Eckart's tunnelling. That is in series with their meeting, as hard spheres 5 Å across, and with the products' parting, by detailed balance with such a meeting (or for a single product, with its falling apart at kT/h). They're forward rates, in the limit of high pressure, with any complex in a steady state. An error of 10 kJ/mol changes one eightfold at 300 °C. The shared entropies' error can be tenfold too, and isn't in the spread."}, "known_errors": ["Against measurements on small molecules, ωB97M-V missed three of our five marks. Its reaction enthalpies are off by 7 kJ/mol on average (8%) in 27 cases with no transition metal, which passed, and by 20 (24%) in 14 with one, which missed. Its 16 rates of abstraction are off threefold on average, which passed. Its 12 other rates are off twentyfold, and their changes between like cases by 106%, which missed. The worst are its only two of transition metals: Ti(NMe2)4 with NH3 is ten million times too slow, for no known reason, and Fe(CO)4 with H2, which changes spin, 20,000 times too fast. Its 20 activation energies are off by 7 kJ/mol (42%), which missed. In that order CCSD(T), which lacks that Ti case, is off by 6%, 16%, elevenfold, eightfold and 21%. Four more cases have no calculated rate. Nearly all the rates are of silanes and germanes, and none is of Mo, W, Ru, Rh or Ir, nor of an exchange between centres, a silylation, an addition to an oxo or a transfer of O.", "In 47 random cases with a rate, most of them small, a separate search from other random starts gave one over ten times higher in 1 (2%), by 300,000 times, and over ten times lower in 2.", "DFT refines only the potential's lowest saddle for a stage, unless that fails. ", "No site's model was checked against a measurement on a surface. So a small difference between two sites may be chance."], "molecules": {"Si(CH3)3(N(CH3)2)": {"spin": "singlet", "reacting_bonds": ["Si–N 1.74 Å, order 1.07"], "charges_e": ["Si +0.41"], "dipole_D": 0.31, "symmetry_number": 1}, "Si(OH)(OSiH3)3": {"spin": "singlet", "reacting_bonds": ["H–O 0.96 Å, order 0.93"], "dipole_D": 0.85, "symmetry_number": 1}, "Si(CH3)3(OSi(OSiH3)3)": {"spin": "singlet", "reacting_bonds": ["Si–O 1.66 Å, order 1.03"], "charges_e": ["Si +0.46"], "dipole_D": 1.66, "symmetry_number": 1}, "HN(CH3)2": {"spin": "singlet", "reacting_bonds": ["H–N 1.01 Å, order 0.98"], "dipole_D": 1.07, "symmetry_number": 1}}, "reaction_enthalpy_at_298_K_kJ_mol": {"ωB97M-V": -75.6, "PW6B95-D3(BJ)": -80.3, "PBE0-D3(BJ)": -75.4, "r²SCAN-D4": -78.0, "range": "4.9 kJ/mol, 6% of their mean size", "signs": "agree"}, "of_which_zero_point_kJ_mol": 4.8, "reaction_entropy_at_298_K_J_mol_K": -29.6, "ωB97M-V_reaction_free_energy_at_1_bar_kJ_mol": {"100 °C": -64.3, "200 °C": -60.8, "300 °C": -57.1, "400 °C": -53.3}, "paths": [{"whole_spin": "singlet", "tries": 224, "path": "The lowest found. A lower one may exist.", "stages": [{"saddle_between": "the reactants' complex and the products' complex, by descents on the potential, whose saddle is like this one", "imaginary_mode_cm-1": "105i", "enthalpy_over_the_free_reactants_at_298_K_kJ_mol": {"ωB97M-V": 15.7, "PW6B95-D3(BJ)": 16.2, "PBE0-D3(BJ)": 17.5, "r²SCAN-D4": 16.1, "range": "1.8 kJ/mol, 11% of their mean size", "signs": "agree"}, "of_which_zero_point_kJ_mol": 15.5, "entropy_at_298_K_J_mol_K": -242.6, "parting": ["Si–N 1.90 Å, order 0.75", "H–O 1.70 Å, order 0.11"], "forming": ["Si–O 2.33 Å, order 0.28", "H–N 1.04 Å, order 0.84"], "charge_on_the_first_reactants_atoms_e": 0.4, "structure_Å": "C 0.00 0.00 0.00; H -0.66 0.88 -0.03; H 0.66 -0.01 -0.88; H -0.61 -0.91 0.00; N 0.81 0.06 1.24; C 1.51 -1.21 1.52; H 2.14 -1.09 2.41; H 0.77 -2.00 1.70; H 2.14 -1.48 0.66; Si 1.88 1.63 1.36; C 3.32 1.02 0.29; H 3.86 0.16 0.72; H 4.04 1.84 0.20; H 3.02 0.76 -0.74; C 2.60 1.80 3.07; H 2.31 2.77 3.49; H 2.18 1.04 3.75; H 3.69 1.71 3.07; C 1.28 3.13 0.42; H 0.96 3.91 1.12; H 0.41 2.89 -0.21; H 2.07 3.52 -0.22; O -0.10 1.91 2.56; H 0.16 0.33 2.01; Si -1.50 2.63 2.46; O -2.63 1.75 3.27; Si -2.33 0.32 4.00; H -1.42 0.46 5.17; H -3.62 -0.26 4.46; H -1.71 -0.66 3.05; O -2.06 2.80 0.92; Si -2.64 4.11 0.13; H -3.86 4.65 0.78; H -1.61 5.19 0.06; H -2.97 3.69 -1.25; O -1.50 4.15 3.08; Si -0.39 4.82 4.08; H 0.90 5.07 3.37; H -0.12 3.95 5.26; H -0.92 6.12 4.55"}], "lowest_complexes_found": [{"what": "the reactants' complex", "enthalpy_over_the_free_reactants_at_298_K_kJ_mol": {"ωB97M-V": -50.5, "PW6B95-D3(BJ)": -50.0, "PBE0-D3(BJ)": -55.3, "r²SCAN-D4": -53.9, "range": "5.3 kJ/mol, 10% of their mean size", "signs": "agree"}, "entropy_at_298_K_J_mol_K": -207.3, "parting": ["Si–N 1.77 Å, order 0.91", "H–O 1.00 Å, order 0.86"], "forming": ["Si–O 3.68 Å, order 0.00", "H–N 1.73 Å, order 0.12"], "charge_on_the_first_reactants_atoms_e": 0.16}]}], "rates": {"°C": [100, 200, 300, 400], "log10_rate_constant_cm3_per_molecule_and_s": {"ωB97M-V": [-21.3, -20.7, -20.2, -19.9], "PW6B95-D3(BJ)": [-21.4, -20.7, -20.3, -19.9], "PBE0-D3(BJ)": [-21.5, -20.9, -20.4, -20.0], "r²SCAN-D4": [-21.3, -20.7, -20.3, -19.9], "range": [0.2, 0.2, 0.2, 0.1]}, "ωB97M-V_log10_chance_per_collision": [-11.7, -11.1, -10.7, -10.4], "ωB97M-V_limited_at_300_°C_by": "a saddle", "ωB97M-V_tunnelling_factor_at_the_highest_saddle": [1.0, 1.0, 1.0, 1.0]}, "run_times": ["search over shapes, conformers and spins, with the learned potential OrbMol-v2, 3 runs (10 to 22 atoms): 25 to 74 s each on 4 vCPUs (AMD EPYC).", "ωB97X-D3(BJ) relaxations and vibrations, and single points in four functionals, in PySCF (22 atoms): 660 s on 8 vCPUs (AMD EPYC).", "ωB97X-D3(BJ) relaxations and vibrations, and single points in four functionals, in PySCF (18 atoms): 841 s on 16 vCPUs (AMD EPYC).", "search over shapes, conformers and spins, with the learned potential OrbMol-v2 (30 atoms): 91 s on 16 vCPUs (Intel Xeon).", "ωB97X-D3(BJ) relaxations and vibrations, and single points in four functionals, in PySCF (30 atoms): 2,949 s on 32 vCPUs (AMD EPYC).", "ωB97X-D3(BJ) relaxations and vibrations, and single points in four functionals, in PySCF (10 atoms): 95 s on 4 vCPUs (AMD EPYC).", "search for a reaction's path, with the learned potential OrbMol-v2, 2 runs (40 atoms): 2,032 to 2,261 s each on 16 vCPUs (AMD EPYC).", "ωB97X-D3(BJ) saddle search and vibrations, and single points in four functionals, in PySCF (40 atoms): 7,890 s on 32 vCPUs (Intel Xeon).", "ωB97X-D3(BJ) relaxation of a complex, its vibrations, and single points in four functionals, in PySCF (40 atoms): 8,652 s on 32 vCPUs (AMD EPYC)."]}